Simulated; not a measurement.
{"formula": "RaMgCr2O8", "space_group": "P-3m1", "property": "orbital make-up of the electronic states", "method": {"name": "r²SCAN, with Löwdin's projections of the states", "program": "our DFT code", "known_error": "In our tests on 61 crystals, our DFT code and VASP agreed within 0.05 eV on a centre and 1 point on a share nine times in ten, but another choice of orbitals often changes a share by 10 to 60% of itself, and typically moves a centre by 0.1 eV, or by 0.3 for an early metal's d and 0.7 for a metal's p."}, "notes": ["Our DFT code projects the states on free atoms' orbitals, made orthogonal by Löwdin's method, and our own script averages over energy, so counts and shares are approximate.", "A shell's centre is the mean energy of the middle 80% of its filled states, over all its element's atoms, and its marks are the means around their 10% and 90% points. Its count includes its share of the bonds, so a formally empty shell has one too.", "What a shell has below the lowest energy that is counted, as in the 2s bands of N, O and F, is left out, so its count can be short.", "Energies are from the valence-band top, and states are counted down to −12 eV. A shell may have gaps between its marks, so its centre is a mean and needn't be a level. Weight in a distant band can pull a mark far out, and the centre too.", "The shares of the highest filled and the lowest empty state are means over any states that are degenerate with them. Those within 0.3 eV can differ, since a flatter band nearby can outweigh that state.", "The rest of the states lies in shells that aren't named, such as most elements' outer s, or in no orbital, as between the atoms. Most metals' empty p shells aren't projected on, so their neighbours' counts and shares take in part of that weight.", "The empty d shell of Ra is projected on for the shares, and not for the counts.", "The d shell of Ra is wide enough to take in part of the neighbours' states, so its weight in the filled states can be too high.", "The values leave out spin–orbit coupling.", "The remaining notes are on the crystal's structure and ground state.", "Nearly all the compounds of Ra from which the hull is built are copies of like elements' compounds, so a missing competing phase is likelier than usual.", "In a chromate or an alkali metal's vanadate, the gap in r²SCAN can be too wide, as four were by 15 to 23% in our tests."], "structure": {"cell": {"a": 5.46, "c": 7.433}, "sites": [["Ra", "1a", 0, 0, 0], ["Mg", "1b", 0, 0, 0.5], ["Cr", "2d", "1/3", "2/3", 0.2573], ["O", "2d", "1/3", "2/3", 0.0377], ["O", "6i", 0.1687, 0.8313, 0.3256]], "relaxed_in": "r²SCAN", "starting_structure": "a guess, made by putting other elements into another crystal's structure, with its cell estimated from like compounds, by learned potentials and a fit to DFT's volumes"}, "values": {"filled_shells": {"Cr 3d": {"electrons_per_atom": 3.9, "centre_eV": -3.76, "lower_mark_eV": -4.5, "upper_mark_eV": -3.1}, "O 2p": {"electrons_per_atom": 4.8, "centre_eV": -2.21, "lower_mark_eV": -4.2, "upper_mark_eV": -0.5}}, "shares_within_0.3_eV_of_the_valence_band_top_percent": {"O 2p": 99, "the rest": 1}, "shares_within_0.3_eV_of_the_conduction_band_bottom_percent": {"Cr 3d": 54, "O 2p": 39, "Ra 6d": 1, "the rest": 6}, "shares_of_the_highest_filled_state_percent": {"O 2p": 100}, "shares_of_the_lowest_empty_state_percent": {"Cr 3d": 57, "O 2p": 34, "Ra 6d": 4, "the rest": 4}}, "ground_state": {"method": "r²SCAN", "program": "our DFT code", "energy_above_hull_meV_per_atom": 4, "magnetic_order": "none"}, "repeats": [{"of": "the analysis of the shells", "report": ["Our own script projected VASP's r²SCAN states of our DFT code's structure on free atoms' orbitals, made orthogonal by Löwdin's method, so counts and shares are approximate.", "Filled states per atom, of the shells that this analysis covers, with their centre, and in brackets their mean energies around the 10% and the 90% mark: Cr 3d, 3.9 electrons at −3.76 eV (−4.52 to −3.06); O 2p, 4.8 electrons at −2.21 eV (−4.19 to −0.51).", "Energies are from the valence-band top, and states are counted down to −12 eV. A shell may have gaps between its marks, and a little weight in a distant band can pull either one far out."]}, {"of": "the analysis of the band edges", "report": ["Our own script projected VASP's r²SCAN states of our DFT code's structure on free atoms' orbitals, made orthogonal by Löwdin's method, so counts and shares are approximate.", "States within 0.3 eV of the valence-band top: 99% O 2p. The highest filled state itself is 100% O 2p.", "States within 0.3 eV of the conduction-band bottom: 54% Cr 3d, 39% O 2p, 1% Ra 6d and 6% in other orbitals. The lowest empty state itself is 57% Cr 3d, 34% O 2p, 4% Ra 6d and 4% in other orbitals.", "The analysis covers only Ra 6d, Cr 3d and O 2p, so any other shell, such as the s of Ra, Mg and Cr, counts among the other orbitals, however large its part."]}], "run_times": {"this_property": ["Our DFT code, r²SCAN single point with density of states, 2 runs (12 atoms, 144 k-points, 1,152-point k-mesh for the density of states): 23 to 24 s each on 16 vCPUs (Intel Xeon).", "Of these, the runs added for the analysis of the shells (methods run: r²SCAN) used 6.4 vCPU-minutes.", "Of these, the runs added for the analysis of the band edges (methods run: r²SCAN) used 6.1 vCPU-minutes.", "A calculation may also rest on runs that weren't added for it."]}}